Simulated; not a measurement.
{"formula": "Y3InGe", "space_group": "Fmm2", "property": "orbital make-up of the electronic states", "method": {"name": "r²SCAN, with Löwdin's projections of the states", "program": "our DFT code", "known_error": "In our tests on 61 crystals, our DFT code and VASP agreed within 0.05 eV on a centre and 1 point on a share nine times in ten, but another choice of orbitals often changes a share by 10 to 60% of itself, and typically moves a centre by 0.1 eV, or by 0.3 for an early metal's d and 0.7 for a metal's p."}, "notes": ["Our DFT code projects the states on free atoms' orbitals, made orthogonal by Löwdin's method, and our own script averages over energy, so counts and shares are approximate.", "A shell's centre is the mean energy of the middle 80% of its filled states, over all its element's atoms, and its marks are the means around their 10% and 90% points. Its count includes its share of the bonds, so a formally empty shell has one too.", "Energies are from the Fermi level, and states are counted down to −17 eV. A shell may have gaps between its marks, so its centre is a mean and needn't be a level. Weight in a distant band can pull a mark far out, and the centre too.", "Densities of states are of both spins, and are converged to about 5%, except beside narrow peaks and in dips. Those at the Fermi level are averaged over about 0.1 eV, so beside a steep edge they take in its tail.", "The rest of the states lies in shells that aren't named, such as most elements' outer s, or in no orbital, as between the atoms. Most metals' empty p shells aren't projected on, so their neighbours' counts and shares take in part of that weight.", "The d shell of Y is wide enough to take in part of the neighbours' states, so its weight in the filled states and at the Fermi level can be too high.", "These states are calculated without spin–orbit coupling, which would split In 5p."], "caution": "The crystal's structure or ground state is in some doubt; see the notes after the results.", "values": {"filled_shells": {"Y 4d": {"electrons_per_atom": 2.0, "centre_eV": -1.79, "lower_mark_eV": -5.6, "upper_mark_eV": -0.3}, "In 5s": {"electrons_per_atom": 1.1, "centre_eV": -5.84, "lower_mark_eV": -6.9, "upper_mark_eV": -3.7}, "In 5p": {"electrons_per_atom": 2.5, "centre_eV": -1.78, "lower_mark_eV": -4.0, "upper_mark_eV": -0.7}, "Ge 4s": {"electrons_per_atom": 1.4, "centre_eV": -8.51, "lower_mark_eV": -8.9, "upper_mark_eV": -6.8}, "Ge 4p": {"electrons_per_atom": 3.2, "centre_eV": -2.24, "lower_mark_eV": -3.5, "upper_mark_eV": -1.2}}, "states_at_the_fermi_level_per_eV_per_atom": 0.6, "mean_states_per_eV_per_atom_in_ranges_from_the_fermi_level": {"−1.5 to 0 eV": 0.66, "−0.3 to 0 eV": 0.59, "0 to 0.3 eV": 0.65, "0 to 1.5 eV": 0.8}, "shares_at_the_fermi_level_percent": {"Y 4d": 83, "In 5p": 6, "Ge 4p": 3, "In 5s": 1, "the rest": 6}, "states_at_the_fermi_level_per_eV_per_atom_of_its_element": {"Y 4d": 0.83, "In 5s": 0.017, "In 5p": 0.19, "Ge 4s": 0.009, "Ge 4p": 0.095}}, "structure": {"cell": {"a": 16.544, "b": 16.779, "c": 15.204}, "sites": [["Y", "4a", 0, 0, 0], ["Y", "4a", 0, 0, 0.2158], ["Y", "4a", 0, 0, 0.4933], ["Y", "4a", 0, 0, 0.7118], ["Y", "8c", 0, 0.1699, 0.8536], ["Y", "8d", 0.1723, 0, 0.3529], ["Y", "16e", 0.1127, 0.1823, 0.2117], ["Y", "16e", 0.1143, 0.1834, 0.4862], ["Y", "16e", 0.1792, 0.1168, 0.9867], ["Y", "16e", 0.182, 0.116, 0.7185], ["In", "8b", 0.25, 0.25, 0.3511], ["In", "8c", 0, 0.1716, 0.652], ["In", "8d", 0.1723, 0, 0.1503], ["In", "8d", 0.1743, 0, 0.5534], ["Ge", "8b", 0.25, 0.25, 0.1007], ["Ge", "8c", 0, 0.1217, 0.3511], ["Ge", "8c", 0, 0.1743, 0.0448], ["Ge", "8d", 0.1208, 0, 0.854]], "relaxed_in": "r²SCAN", "starting_structure": "a guess, made by putting other elements into another crystal's structure, and relaxing or resizing it with learned potentials"}, "ground_state": {"method": "r²SCAN", "program": "our DFT code", "energy_above_hull_meV_per_atom": 6, "magnetic_order": "ferromagnetic", "kind_of_order_is_decided_in_this_method": false}, "notes_on_the_results": {"notes": ["Within 1.5 eV of the Fermi level the density of states, per eV and atom and averaged over about 0.1 eV, is highest (1.02) at −1.30 eV. It stays above half of that from −2.53 to −0.58 eV, which reaches beyond those 1.5 eV. Within 1.5 eV of the Fermi level it is lowest (0.35) at −0.45 eV.", "The remaining notes are on the crystal's structure and ground state.", "The magnetic order is undecided, since the lowest states are too close to rank with confidence. DFT often gives a metal weak moments that the real one lacks, so this one's may not be real."]}, "run_times": {"this_property": ["Our DFT code, r²SCAN single point with density of states (40 atoms, 5×5×5 k-mesh, 8×8×8 k-mesh for the density of states, spin-polarised): 1.9 h on 16 vCPUs (Intel Xeon)."]}}